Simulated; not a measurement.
{"formula": "Hf2IrGa3", "space_group": "Cm", "property": "Bader charges", "method": {"name": "r²SCAN, with Bader's analysis of the density", "program": "our DFT code", "known_error": "In our tests on over 100 crystals, our DFT code's and VASP's mean charges of an element differed by 0.01 e in the median, and by about 0.3 e at most, in perchlorates, where our DFT code's match a calculation with all the electrons."}, "notes": ["Sites are numbered by element in the order of the structure's list, and are given only where an element's atoms differ by 0.05 e or more.", "A Bader charge is not an oxidation state: in a salt it's usually smaller, and in an alloy it also counts how the atoms share the space.", "Our own script averages the atoms' charges, and gives any maximum of the density on a bond between two like atoms of a non-metal or metalloid to those atoms.", "Electrons between the atoms, as in an electride, count as an atom's unless the density has a maximum there.", "The values leave out spin–orbit coupling."], "caution": "The crystal's structure or ground state is in some doubt; see the notes after the results.", "values": {"mean_charges_e": {"Hf": 1.58, "Ir": -1.93, "Ga": -0.41}, "charges_of_unlike_sites_e": {"Ga1": -0.49, "Ga2": -0.54, "Ga3": -0.19}, "mean_basin_volumes_Å3": {"Hf": 14.4, "Ir": 23.6, "Ga": 16.4}}, "structure": {"cell": {"a": 9.759, "b": 4.294, "c": 6.395, "beta": 130.58}, "sites": [["Hf", "2a", 0, 0, 0], ["Hf", "2a", 0.0766, 0, 0.5816], ["Ir", "2a", 0.3668, 0, 0.5891], ["Ga", "2a", 0.3699, 0, 0.1862], ["Ga", "2a", 0.6963, 0, 0.9684], ["Ga", "2a", 0.7007, 0, 0.4112]], "relaxed_in": "r²SCAN", "starting_structure": "a guess, made by putting other elements into a known structure and scaling its cell"}, "ground_state": {"method": "r²SCAN", "program": "our DFT code", "energy_above_hull_meV_per_atom": 84, "magnetic_order": "none"}, "notes_on_the_results": {"notes": ["The remaining notes are on the crystal's structure and ground state.", "The crystal lies 84 meV per atom above another structure of this formula, one from our own calculations in space group P-6."]}, "run_times": {"this_property": ["Our DFT code, r²SCAN single point with Bader charges (6 atoms, 864 k-points): 68 s on 4 vCPUs (AMD EPYC)."]}}